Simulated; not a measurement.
{"series": "Thermal ALD from CoCl2 and Si2H6", "what_changes": "the film or its face", "about": "These values are gathered from the members' own records, and the series may have further members that aren't given here. A pair of members is compared in the methods that have both. The methods disagree on it if two put it in opposite orders, each by more than any stated margin, and it's otherwise too close to tell if one is within that margin. Signs are counted likewise. A percentage is null where the mean size is within the margin. Agreement between methods doesn't show that they're right.", "quantities": [{"quantity": "the lowest temperature at which the film grows, limited or not, in K", "methods_and_checks": ["Our own mean-field simulations of thermal ALD on one face of the film, every 25 °C from 50 to 650 °C, with rate constants from plane-wave DFT: rev-vdW-DF2's structures and vibrations, and each functional's single points. Doses are 10 Pa of the precursor for 2 s and 100 Pa of each co-reactant for 10 s. optB88-vdW is close kin to rev-vdW-DF2, and RPBE has no dispersion, which can give a molecule a false barrier to landing. The model has only the film's own surface and buries free carbon only where a quantity says so, so it can miss the decomposition that ends a real window. It assumes that by-products never return, so that an uphill cycle can run, that a dose of Si or B limits itself, and that just one layer of a compound film can react in a cycle, and mixes freely. It also assumes that H and a co-reactant's own species don't crowd the precursor's, though in DFT's layers they do. Many windows rest on that, so a note gives rev-vdW-DF2's value with shared crowding where it differs. Each cycle has its own list of steps, whose choice can change a carbon-bearing precursor's growth hundreds of times, and decide whether there is any. A full layer can jam, since a step's products need their whole size in it, which can give a false lack of growth. Growth can be very sensitive to those sizes: making one residue 7% smaller cut one cycle's a hundredfold, and giving fragments that differ only in H their own sizes, in place of one, moved some onsets by over 200 K, in several functionals alike. Growth counts as the film's where it's near its composition, the precursor doesn't go on depositing with its residues, and no one foreign solid stays favoured, with over one atom a nm² of its foreign elements on the face, through all the doses (in unlimited growth, the precursor's) of the last cycle, or of most of the last ones where they swing. One usually is after some dose, so a real film may be impure. Growth doesn't count as self-limited where a longer dose of the precursor, or of a co-reactant with Al or Zn, was found to raise the deposit steeply, to several layers. All four functionals put every checked deposition from a halide, a carbonyl or RuO4 too far uphill, by about half of its enthalpy's mean size, so a lack of growth, or etching, may be false even where they agree. This model missed our pass mark against published processes (70% of each outcome right, and temperatures within 50 K, better than guessing their median and 75% in order). So did an earlier version, whose cases guided its changes. It ran at its own doses, on flat faces, and is fitted to no case, but wasn't built blind to any. Growth counted, self-limited or not, at any temperature that the paper tried, unless one foreign solid stayed favoured. The figures are rev-vdW-DF2's. Its new cases are too few for a pass. Of 6 processes that grew the metal, it grew it in 3, but all of those are just old cases with one more dose. In 6 that grew an oxide or a nitride, it grew no metal, but nothing else either. For 7 precursors, its temperatures of decomposition were a mean 219 K from the published ones (42% of the absolute temperature; +162 K with its sign), or 120 K (23%; +40 K) if their carbon can become graphite, against 85 K for guessing their median. Many of the published ones are only upper bounds, and one is disputed. On the old cases, which are no test of the changes, it grew the metal in 19 of the 24 that did (RPBE in 4, and rev-vdW-DF2 in 2 if every adsorbate crowds every other), and wrongly in 3 of the 11 that didn't. It was off by 78 K (16%; +58 K) in 18 lowest reported temperatures of growth, against 47 K for guessing, and by 267 K (50%; +255 K) in 8 of decomposition, or 126 K (24%; +37 K) with graphite, against 86 K. Temperatures outside 50 to 650 °C count as those ends, and without graphite 9 of the 15 precursors didn't decompose below 650 °C. Most of the processes that grew the metal burn the ligands of Ru, Rh or Ir, and none confirms the model's growth from a chloride, or of a silicide or an aluminide. The model also missed our pass mark on published processes for Co, Cu, Ni, Pt, W and four nitrides, with no silicide or aluminide among them. They were listed beforehand, but the model was then changed after runs on closely related cycles, and a few weren't calculated. In rev-vdW-DF2 it grew the metal in 13 of 15 that did (7 if every adsorbate crowds every other, and 4 in RPBE), though two of those were only a Cu precursor's own decomposition. The count stayed at 13 until more of nitrogen's steps were added, which made it 14, but that came after these results had been seen, so the gain is no test. It grew the metal in just 2 of 12 more that had been set aside as poorer tests. It grew a conducting nitride in 2 of 10 that did, and only from 450 °C. Of 28 that gave an oxide, another nitride or nothing, it wrongly grew the conductor in 11 (4 with that crowding), and nothing in 14. With O₂ or O₃ as the only co-reactant, all 12 processes of Co, Cu, Ni and W really gave oxides, but it gave the metal in 7. It was off by a mean 122 K (23% of the absolute temperature; +89 K with its sign) in 11 lowest reported temperatures of growth, most of all on the nitrides, against 79 K for guessing their median. In 11 temperatures of decomposition, many only bounds and none on Cu or Ni, it was off by 264 K (51%; +264 K), or 135 K (26%; +84 K) with graphite, against 66 K. Those figures count as 650 °C the 2 that didn't grow below that, and the 7 that didn't decompose (1 with graphite)."], "members": [{"member": "Co(0001)", "note": "With shared crowding, 548 K. The cycles already deposit from 323 K in rev-vdW-DF2 (solid CoSi), 323 K in r²SCAN+rVV10 (solid CoSi), 323 K in optB88-vdW (solid Co2Si) and 323 K in RPBE (solid Co2Si), and only the favouring of that solid keeps this from counting. How much of it would form wasn't calculated. At 225 °C rev-vdW-DF2 favours solid CoCl2 after CoCl2, by 0.03 eV an atom; and CoSi after Si2H6, by 0.70 eV an atom. The model keeps such atoms on top, for another dose to remove, so a real film may be less pure, or that solid. For this halide the functionals may err downhill. rev-vdW-DF2's enthalpy of 1/2 [CoCl2]2(g) → Co(s) + Cl2(g) at 25 °C is 0.99 eV, 40% under ωB97M-V's 1.66 (which uses the metal's measured sublimation), and optB88-vdW's is near it. So their growth, above all by the precursor alone, may be false or begin too cold. In rev-vdW-DF2 CoCl2's dose is over 10,000 times its vapour pressure at 50 to 225 °C, so it would probably just condense there. The model doesn't let it, so any growth there may be false.", "rev-vdW-DF2": 348.0, "r²SCAN+rVV10": 398.0, "optB88-vdW": 348.0, "RPBE": 348.0}, {"member": "CoSi(100)", "note": "None up to 923 K in rev-vdW-DF2, r²SCAN+rVV10, optB88-vdW and RPBE. For this halide the functionals may err downhill. rev-vdW-DF2's enthalpy of 1/2 [CoCl2]2(g) → Co(s) + Cl2(g) at 25 °C is 0.99 eV, 40% under ωB97M-V's 1.66 (which uses the metal's measured sublimation), and optB88-vdW's is near it. So their growth, above all by the precursor alone, may be false or begin too cold. Any metal from the precursor by itself grows at this compound face's rates, though it would soon cover the face, so such growth may be false. In rev-vdW-DF2 CoCl2's dose is over 10,000 times its vapour pressure at 50 to 225 °C, so it would probably just condense there. The model doesn't let it, so any growth there may be false. Whether the film grows up to 400 °C in rev-vdW-DF2 is reversed if a metal atom can join or leave the film with one halogen, as at a kink. In rev-vdW-DF2 at 225 to 400 °C a dose converts or removes nearly all of the main solid in the one layer within reach, so with a deeper reach it might go on."}, {"member": "CoSi₂(110)", "note": "Perhaps lower in rev-vdW-DF2, r²SCAN+rVV10, optB88-vdW and RPBE. With shared crowding, none. At 125 °C rev-vdW-DF2 favours solid CoCl2 after CoCl2, by 0.15 eV an atom. The model keeps such atoms on top, for another dose to remove, so a real film may be less pure, or that solid. For this halide the functionals may err downhill. rev-vdW-DF2's enthalpy of 1/2 [CoCl2]2(g) → Co(s) + Cl2(g) at 25 °C is 0.99 eV, 40% under ωB97M-V's 1.66 (which uses the metal's measured sublimation), and optB88-vdW's is near it. So their growth, above all by the precursor alone, may be false or begin too cold. Any metal from the precursor by itself grows at this compound face's rates, though it would soon cover the face, so such growth may be false. In rev-vdW-DF2 CoCl2's dose is over 10,000 times its vapour pressure at 50 to 225 °C, so it would probably just condense there. The model doesn't let it, so any growth there may be false. In rev-vdW-DF2 at 50 to 400 °C a dose converts or removes nearly all of the main solid in the one layer within reach, so with a deeper reach it might go on.", "rev-vdW-DF2": 323.0, "r²SCAN+rVV10": 323.0, "optB88-vdW": 323.0, "RPBE": 323.0}, {"member": "CoSi₂(111)", "note": "With shared crowding, 473 K. At 200 °C rev-vdW-DF2 favours solid CoCl2 after CoCl2, by 0.10 eV an atom. The model keeps such atoms on top, for another dose to remove, so a real film may be less pure, or that solid. For this halide the functionals may err downhill. rev-vdW-DF2's enthalpy of 1/2 [CoCl2]2(g) → Co(s) + Cl2(g) at 25 °C is 0.99 eV, 40% under ωB97M-V's 1.66 (which uses the metal's measured sublimation), and optB88-vdW's is near it. So their growth, above all by the precursor alone, may be false or begin too cold. Any metal from the precursor by itself grows at this compound face's rates, though it would soon cover the face, so such growth may be false. In rev-vdW-DF2 CoCl2's dose is over 10,000 times its vapour pressure at 50 to 225 °C, so it would probably just condense there. The model doesn't let it, so any growth there may be false. Growth counts as self-limited at 650 °C in r²SCAN+rVV10, though it's unlimited at a lower temperature. Only thresholds tell the two apart, so it may still rise in step with the dose. In rev-vdW-DF2 at 125 to 400 °C a dose converts or removes nearly all of the main solid in the one layer within reach, so with a deeper reach it might go on. Near or below the simulated amounts of Cl*, DFT's layers rebuild the face or react, so their saturation is unsure, and a real face may go on reacting.", "rev-vdW-DF2": 398.0, "r²SCAN+rVV10": 423.0, "optB88-vdW": 398.0, "RPBE": 498.0}], "agreement": {"margin": 25.0, "all methods but RPBE": {"on_each_member's_sign": {"agree": 3, "disagree": 0}, "on_each_pair's_order": {"agree": 1, "disagree": 0, "too_close_to_tell": 2}}, "all methods": {"on_each_member's_sign": {"agree": 3, "disagree": 0}, "on_each_pair's_order": {"agree": 1, "disagree": 0, "too_close_to_tell": 2}}, "r²SCAN+rVV10 against rev-vdW-DF2": {"on_each_member's_sign": {"agree": 3, "disagree": 0}, "on_each_pair's_order": {"agree": 1, "disagree": 0, "too_close_to_tell": 2}, "mean_difference": 25.0, "mean_absolute_difference_as_percent_of_the_mean_size": 7.0, "mean_absolute_difference_in_changes_between_members_as_percent_of_their_mean_size": 66.7}, "optB88-vdW against rev-vdW-DF2": {"on_each_member's_sign": {"agree": 3, "disagree": 0}, "on_each_pair's_order": {"agree": 2, "disagree": 0, "too_close_to_tell": 1}, "mean_difference": 0.0, "mean_absolute_difference_as_percent_of_the_mean_size": 0.0, "mean_absolute_difference_in_changes_between_members_as_percent_of_their_mean_size": 0.0}, "RPBE against rev-vdW-DF2": {"on_each_member's_sign": {"agree": 3, "disagree": 0}, "on_each_pair's_order": {"agree": 2, "disagree": 0, "too_close_to_tell": 1}, "mean_difference": 33.3, "mean_absolute_difference_as_percent_of_the_mean_size": 9.4, "mean_absolute_difference_in_changes_between_members_as_percent_of_their_mean_size": 133.3}}}, {"quantity": "the lowest temperature at which the precursor by itself goes on depositing its metal, or a carbide, nitride, oxide or phosphide of it, in K", "methods_and_checks": ["Our own mean-field simulations of thermal ALD on one face of the film, every 25 °C from 50 to 650 °C, with rate constants from plane-wave DFT: rev-vdW-DF2's structures and vibrations, and each functional's single points. Doses are 10 Pa of the precursor for 2 s and 100 Pa of each co-reactant for 10 s. optB88-vdW is close kin to rev-vdW-DF2, and RPBE has no dispersion, which can give a molecule a false barrier to landing. The model has only the film's own surface and buries free carbon only where a quantity says so, so it can miss the decomposition that ends a real window. It assumes that by-products never return, so that an uphill cycle can run, that a dose of Si or B limits itself, and that just one layer of a compound film can react in a cycle, and mixes freely. It also assumes that H and a co-reactant's own species don't crowd the precursor's, though in DFT's layers they do. Many windows rest on that, so a note gives rev-vdW-DF2's value with shared crowding where it differs. Each cycle has its own list of steps, whose choice can change a carbon-bearing precursor's growth hundreds of times, and decide whether there is any. A full layer can jam, since a step's products need their whole size in it, which can give a false lack of growth. Growth can be very sensitive to those sizes: making one residue 7% smaller cut one cycle's a hundredfold, and giving fragments that differ only in H their own sizes, in place of one, moved some onsets by over 200 K, in several functionals alike. Growth counts as the film's where it's near its composition, the precursor doesn't go on depositing with its residues, and no one foreign solid stays favoured, with over one atom a nm² of its foreign elements on the face, through all the doses (in unlimited growth, the precursor's) of the last cycle, or of most of the last ones where they swing. One usually is after some dose, so a real film may be impure. Growth doesn't count as self-limited where a longer dose of the precursor, or of a co-reactant with Al or Zn, was found to raise the deposit steeply, to several layers. All four functionals put every checked deposition from a halide, a carbonyl or RuO4 too far uphill, by about half of its enthalpy's mean size, so a lack of growth, or etching, may be false even where they agree. This model missed our pass mark against published processes (70% of each outcome right, and temperatures within 50 K, better than guessing their median and 75% in order). So did an earlier version, whose cases guided its changes. It ran at its own doses, on flat faces, and is fitted to no case, but wasn't built blind to any. Growth counted, self-limited or not, at any temperature that the paper tried, unless one foreign solid stayed favoured. The figures are rev-vdW-DF2's. Its new cases are too few for a pass. Of 6 processes that grew the metal, it grew it in 3, but all of those are just old cases with one more dose. In 6 that grew an oxide or a nitride, it grew no metal, but nothing else either. For 7 precursors, its temperatures of decomposition were a mean 219 K from the published ones (42% of the absolute temperature; +162 K with its sign), or 120 K (23%; +40 K) if their carbon can become graphite, against 85 K for guessing their median. Many of the published ones are only upper bounds, and one is disputed. On the old cases, which are no test of the changes, it grew the metal in 19 of the 24 that did (RPBE in 4, and rev-vdW-DF2 in 2 if every adsorbate crowds every other), and wrongly in 3 of the 11 that didn't. It was off by 78 K (16%; +58 K) in 18 lowest reported temperatures of growth, against 47 K for guessing, and by 267 K (50%; +255 K) in 8 of decomposition, or 126 K (24%; +37 K) with graphite, against 86 K. Temperatures outside 50 to 650 °C count as those ends, and without graphite 9 of the 15 precursors didn't decompose below 650 °C. Most of the processes that grew the metal burn the ligands of Ru, Rh or Ir, and none confirms the model's growth from a chloride, or of a silicide or an aluminide. The model also missed our pass mark on published processes for Co, Cu, Ni, Pt, W and four nitrides, with no silicide or aluminide among them. They were listed beforehand, but the model was then changed after runs on closely related cycles, and a few weren't calculated. In rev-vdW-DF2 it grew the metal in 13 of 15 that did (7 if every adsorbate crowds every other, and 4 in RPBE), though two of those were only a Cu precursor's own decomposition. The count stayed at 13 until more of nitrogen's steps were added, which made it 14, but that came after these results had been seen, so the gain is no test. It grew the metal in just 2 of 12 more that had been set aside as poorer tests. It grew a conducting nitride in 2 of 10 that did, and only from 450 °C. Of 28 that gave an oxide, another nitride or nothing, it wrongly grew the conductor in 11 (4 with that crowding), and nothing in 14. With O₂ or O₃ as the only co-reactant, all 12 processes of Co, Cu, Ni and W really gave oxides, but it gave the metal in 7. It was off by a mean 122 K (23% of the absolute temperature; +89 K with its sign) in 11 lowest reported temperatures of growth, most of all on the nitrides, against 79 K for guessing their median. In 11 temperatures of decomposition, many only bounds and none on Cu or Ni, it was off by 264 K (51%; +264 K), or 135 K (26%; +84 K) with graphite, against 66 K. Those figures count as 650 °C the 2 that didn't grow below that, and the 7 that didn't decompose (1 with graphite)."], "members": [{"member": "Co(0001)", "note": "None up to 923 K in r²SCAN+rVV10 and RPBE. For this halide the functionals may err downhill. rev-vdW-DF2's enthalpy of 1/2 [CoCl2]2(g) → Co(s) + Cl2(g) at 25 °C is 0.99 eV, 40% under ωB97M-V's 1.66 (which uses the metal's measured sublimation), and optB88-vdW's is near it. So their growth, above all by the precursor alone, may be false or begin too cold. In rev-vdW-DF2 CoCl2's dose is over 10,000 times its vapour pressure at 50 to 225 °C, so it would probably just condense there. The model doesn't let it, so any growth there may be false.", "rev-vdW-DF2": 573.0, "optB88-vdW": 623.0}, {"member": "CoSi(100)", "note": "None up to 923 K in r²SCAN+rVV10 and RPBE. For this halide the functionals may err downhill. rev-vdW-DF2's enthalpy of 1/2 [CoCl2]2(g) → Co(s) + Cl2(g) at 25 °C is 0.99 eV, 40% under ωB97M-V's 1.66 (which uses the metal's measured sublimation), and optB88-vdW's is near it. So their growth, above all by the precursor alone, may be false or begin too cold. Any metal from the precursor by itself grows at this compound face's rates, though it would soon cover the face, so such growth may be false. In rev-vdW-DF2 CoCl2's dose is over 10,000 times its vapour pressure at 50 to 225 °C, so it would probably just condense there. The model doesn't let it, so any growth there may be false.", "rev-vdW-DF2": 623.0, "optB88-vdW": 648.0}, {"member": "CoSi₂(110)", "note": "None up to 923 K in r²SCAN+rVV10 and RPBE. For this halide the functionals may err downhill. rev-vdW-DF2's enthalpy of 1/2 [CoCl2]2(g) → Co(s) + Cl2(g) at 25 °C is 0.99 eV, 40% under ωB97M-V's 1.66 (which uses the metal's measured sublimation), and optB88-vdW's is near it. So their growth, above all by the precursor alone, may be false or begin too cold. Any metal from the precursor by itself grows at this compound face's rates, though it would soon cover the face, so such growth may be false. In rev-vdW-DF2 CoCl2's dose is over 10,000 times its vapour pressure at 50 to 225 °C, so it would probably just condense there. The model doesn't let it, so any growth there may be false.", "rev-vdW-DF2": 523.0, "optB88-vdW": 598.0}, {"member": "CoSi₂(111)", "note": "None up to 923 K in r²SCAN+rVV10 and RPBE. For this halide the functionals may err downhill. rev-vdW-DF2's enthalpy of 1/2 [CoCl2]2(g) → Co(s) + Cl2(g) at 25 °C is 0.99 eV, 40% under ωB97M-V's 1.66 (which uses the metal's measured sublimation), and optB88-vdW's is near it. So their growth, above all by the precursor alone, may be false or begin too cold. Any metal from the precursor by itself grows at this compound face's rates, though it would soon cover the face, so such growth may be false. In rev-vdW-DF2 CoCl2's dose is over 10,000 times its vapour pressure at 50 to 225 °C, so it would probably just condense there. The model doesn't let it, so any growth there may be false. Near or below the simulated amounts of Cl*, DFT's layers rebuild the face or react, so their saturation is unsure, and a real face may go on reacting.", "rev-vdW-DF2": 523.0, "optB88-vdW": 598.0}], "agreement": {"margin": 25.0, "optB88-vdW against rev-vdW-DF2": {"on_each_member's_sign": {"agree": 4, "disagree": 0}, "on_each_pair's_order": {"agree": 2, "disagree": 0, "too_close_to_tell": 4}, "mean_difference": 56.2, "mean_absolute_difference_as_percent_of_the_mean_size": 10.0, "mean_absolute_difference_in_changes_between_members_as_percent_of_their_mean_size": 50.0}}}, {"quantity": "the width of the film's window of self-limited growth up to 400 °C, in K (25 for each temperature in it)", "methods_and_checks": ["Our own mean-field simulations of thermal ALD on one face of the film, every 25 °C from 50 to 650 °C, with rate constants from plane-wave DFT: rev-vdW-DF2's structures and vibrations, and each functional's single points. Doses are 10 Pa of the precursor for 2 s and 100 Pa of each co-reactant for 10 s. optB88-vdW is close kin to rev-vdW-DF2, and RPBE has no dispersion, which can give a molecule a false barrier to landing. The model has only the film's own surface and buries free carbon only where a quantity says so, so it can miss the decomposition that ends a real window. It assumes that by-products never return, so that an uphill cycle can run, that a dose of Si or B limits itself, and that just one layer of a compound film can react in a cycle, and mixes freely. It also assumes that H and a co-reactant's own species don't crowd the precursor's, though in DFT's layers they do. Many windows rest on that, so a note gives rev-vdW-DF2's value with shared crowding where it differs. Each cycle has its own list of steps, whose choice can change a carbon-bearing precursor's growth hundreds of times, and decide whether there is any. A full layer can jam, since a step's products need their whole size in it, which can give a false lack of growth. Growth can be very sensitive to those sizes: making one residue 7% smaller cut one cycle's a hundredfold, and giving fragments that differ only in H their own sizes, in place of one, moved some onsets by over 200 K, in several functionals alike. Growth counts as the film's where it's near its composition, the precursor doesn't go on depositing with its residues, and no one foreign solid stays favoured, with over one atom a nm² of its foreign elements on the face, through all the doses (in unlimited growth, the precursor's) of the last cycle, or of most of the last ones where they swing. One usually is after some dose, so a real film may be impure. Growth doesn't count as self-limited where a longer dose of the precursor, or of a co-reactant with Al or Zn, was found to raise the deposit steeply, to several layers. All four functionals put every checked deposition from a halide, a carbonyl or RuO4 too far uphill, by about half of its enthalpy's mean size, so a lack of growth, or etching, may be false even where they agree. This model missed our pass mark against published processes (70% of each outcome right, and temperatures within 50 K, better than guessing their median and 75% in order). So did an earlier version, whose cases guided its changes. It ran at its own doses, on flat faces, and is fitted to no case, but wasn't built blind to any. Growth counted, self-limited or not, at any temperature that the paper tried, unless one foreign solid stayed favoured. The figures are rev-vdW-DF2's. Its new cases are too few for a pass. Of 6 processes that grew the metal, it grew it in 3, but all of those are just old cases with one more dose. In 6 that grew an oxide or a nitride, it grew no metal, but nothing else either. For 7 precursors, its temperatures of decomposition were a mean 219 K from the published ones (42% of the absolute temperature; +162 K with its sign), or 120 K (23%; +40 K) if their carbon can become graphite, against 85 K for guessing their median. Many of the published ones are only upper bounds, and one is disputed. On the old cases, which are no test of the changes, it grew the metal in 19 of the 24 that did (RPBE in 4, and rev-vdW-DF2 in 2 if every adsorbate crowds every other), and wrongly in 3 of the 11 that didn't. It was off by 78 K (16%; +58 K) in 18 lowest reported temperatures of growth, against 47 K for guessing, and by 267 K (50%; +255 K) in 8 of decomposition, or 126 K (24%; +37 K) with graphite, against 86 K. Temperatures outside 50 to 650 °C count as those ends, and without graphite 9 of the 15 precursors didn't decompose below 650 °C. Most of the processes that grew the metal burn the ligands of Ru, Rh or Ir, and none confirms the model's growth from a chloride, or of a silicide or an aluminide. The model also missed our pass mark on published processes for Co, Cu, Ni, Pt, W and four nitrides, with no silicide or aluminide among them. They were listed beforehand, but the model was then changed after runs on closely related cycles, and a few weren't calculated. In rev-vdW-DF2 it grew the metal in 13 of 15 that did (7 if every adsorbate crowds every other, and 4 in RPBE), though two of those were only a Cu precursor's own decomposition. The count stayed at 13 until more of nitrogen's steps were added, which made it 14, but that came after these results had been seen, so the gain is no test. It grew the metal in just 2 of 12 more that had been set aside as poorer tests. It grew a conducting nitride in 2 of 10 that did, and only from 450 °C. Of 28 that gave an oxide, another nitride or nothing, it wrongly grew the conductor in 11 (4 with that crowding), and nothing in 14. With O₂ or O₃ as the only co-reactant, all 12 processes of Co, Cu, Ni and W really gave oxides, but it gave the metal in 7. It was off by a mean 122 K (23% of the absolute temperature; +89 K with its sign) in 11 lowest reported temperatures of growth, most of all on the nitrides, against 79 K for guessing their median. In 11 temperatures of decomposition, many only bounds and none on Cu or Ni, it was off by 264 K (51%; +264 K), or 135 K (26%; +84 K) with graphite, against 66 K. Those figures count as 650 °C the 2 that didn't grow below that, and the 7 that didn't decompose (1 with graphite)."], "members": [{"member": "Co(0001)", "note": "With shared crowding, 125 K. At 225 °C rev-vdW-DF2 favours solid CoCl2 after CoCl2, by 0.03 eV an atom; and CoSi after Si2H6, by 0.70 eV an atom. The model keeps such atoms on top, for another dose to remove, so a real film may be less pure, or that solid. For this halide the functionals may err downhill. rev-vdW-DF2's enthalpy of 1/2 [CoCl2]2(g) → Co(s) + Cl2(g) at 25 °C is 0.99 eV, 40% under ωB97M-V's 1.66 (which uses the metal's measured sublimation), and optB88-vdW's is near it. So their growth, above all by the precursor alone, may be false or begin too cold. In rev-vdW-DF2 CoCl2's dose is over 10,000 times its vapour pressure at 50 to 225 °C, so it would probably just condense there. The model doesn't let it, so any growth there may be false.", "r²SCAN+rVV10": 300.0, "optB88-vdW": 350.0, "RPBE": 350.0}, {"member": "CoSi(100)", "note": "For this halide the functionals may err downhill. rev-vdW-DF2's enthalpy of 1/2 [CoCl2]2(g) → Co(s) + Cl2(g) at 25 °C is 0.99 eV, 40% under ωB97M-V's 1.66 (which uses the metal's measured sublimation), and optB88-vdW's is near it. So their growth, above all by the precursor alone, may be false or begin too cold. Any metal from the precursor by itself grows at this compound face's rates, though it would soon cover the face, so such growth may be false. In rev-vdW-DF2 CoCl2's dose is over 10,000 times its vapour pressure at 50 to 225 °C, so it would probably just condense there. The model doesn't let it, so any growth there may be false. Whether the film grows up to 400 °C in rev-vdW-DF2 is reversed if a metal atom can join or leave the film with one halogen, as at a kink. In rev-vdW-DF2 at 225 to 400 °C a dose converts or removes nearly all of the main solid in the one layer within reach, so with a deeper reach it might go on.", "rev-vdW-DF2": 0.0, "r²SCAN+rVV10": 0.0, "optB88-vdW": 0.0, "RPBE": 0.0}, {"member": "CoSi₂(110)", "note": "With shared crowding, 0 K. At 125 °C rev-vdW-DF2 favours solid CoCl2 after CoCl2, by 0.15 eV an atom. The model keeps such atoms on top, for another dose to remove, so a real film may be less pure, or that solid. For this halide the functionals may err downhill. rev-vdW-DF2's enthalpy of 1/2 [CoCl2]2(g) → Co(s) + Cl2(g) at 25 °C is 0.99 eV, 40% under ωB97M-V's 1.66 (which uses the metal's measured sublimation), and optB88-vdW's is near it. So their growth, above all by the precursor alone, may be false or begin too cold. Any metal from the precursor by itself grows at this compound face's rates, though it would soon cover the face, so such growth may be false. In rev-vdW-DF2 CoCl2's dose is over 10,000 times its vapour pressure at 50 to 225 °C, so it would probably just condense there. The model doesn't let it, so any growth there may be false. In rev-vdW-DF2 at 50 to 400 °C a dose converts or removes nearly all of the main solid in the one layer within reach, so with a deeper reach it might go on.", "rev-vdW-DF2": 150.0, "r²SCAN+rVV10": 200.0, "optB88-vdW": 100.0, "RPBE": 375.0}, {"member": "CoSi₂(111)", "note": "With shared crowding, 125 K. At 200 °C rev-vdW-DF2 favours solid CoCl2 after CoCl2, by 0.10 eV an atom. The model keeps such atoms on top, for another dose to remove, so a real film may be less pure, or that solid. For this halide the functionals may err downhill. rev-vdW-DF2's enthalpy of 1/2 [CoCl2]2(g) → Co(s) + Cl2(g) at 25 °C is 0.99 eV, 40% under ωB97M-V's 1.66 (which uses the metal's measured sublimation), and optB88-vdW's is near it. So their growth, above all by the precursor alone, may be false or begin too cold. Any metal from the precursor by itself grows at this compound face's rates, though it would soon cover the face, so such growth may be false. In rev-vdW-DF2 CoCl2's dose is over 10,000 times its vapour pressure at 50 to 225 °C, so it would probably just condense there. The model doesn't let it, so any growth there may be false. Growth counts as self-limited at 650 °C in r²SCAN+rVV10, though it's unlimited at a lower temperature. Only thresholds tell the two apart, so it may still rise in step with the dose. In rev-vdW-DF2 at 125 to 400 °C a dose converts or removes nearly all of the main solid in the one layer within reach, so with a deeper reach it might go on. Near or below the simulated amounts of Cl*, DFT's layers rebuild the face or react, so their saturation is unsure, and a real face may go on reacting.", "rev-vdW-DF2": 150.0, "r²SCAN+rVV10": 150.0, "optB88-vdW": 150.0, "RPBE": 200.0}]}]}